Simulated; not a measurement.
{"material": "Pa-3 PdSb₂(100) on I4/mmm Ca₄Bi₂O(001)", "family": "metals on semiconductors and insulators", "design": {"substrate": "Ca4Bi2O", "film": "PdSb2", "fit": 1}, "method": "One abrupt interface between two stoichiometric slabs in vacuum, at 0 K, with the film strained to the substrate. Indices are on the axes of each space group's standard setting. Each crystal was relaxed beforehand in r²SCAN+rVV10 in VASP. The learned potential PET-MAD ranked its faces and endings, and with D3 chose the arrangement, and but for magnetic metals and some other magnets set the film's thinning and inner displacements and each slab's far face, which DFT holds as they are. r²SCAN+rVV10 in our DFT code (PAW, 480 eV, dipole correction) relaxed up to 6 Å on each side of the interface, and the same atoms of each slab alone, for up to three pairs of endings. The values are those of the pair with the highest work of separation less the cost of its two cuts, which is the potential's less what the bare slabs gain in DFT. Band edges are those of the unstrained bulk crystals in HSE06, plus any spin–orbit shift from r²SCAN in VASP, lined up by the atoms' potentials in each slab's middle, and followed to the interface along any field there.", "check_against_measurements": {"summary": "The barriers were compared with published measurements on 249 pairs, whatever face was measured and with a pair's two barriers related by its measured gap, and were 0.45 eV off for electrons and 0.53 for holes (root mean square), with the largest misses on wide gaps. Their differences between two substrates under one metal beat predicting none, though for electrons only narrowly without the gaps of over 5 eV, but those between two metals on one substrate didn't: they were 0.44 eV off against 0.38, though 70% of those measured at 0.2 eV or more had the right sign. The works were compared with those of 62 pairs, mostly from liquid drops on ceramics or glass and then raised by 28% (the median by which the solid metals' calculated surface energies exceed their liquids' measured surface tensions), and were 0.76 J/m² too high on average, most of all on nitrides, SiC and diamond, and their differences were worse than predicting none (1.04 against 0.54 J/m²). The dipole is unchecked. Where two metals' barriers were calculated to differ by 0.65 eV or more, the measured difference was typically a third of that, so a ranking of metals is the calculation's, and may not hold in real contacts. The 25 electron barriers that were calculated at 0.6 eV or less, with 1.5 eV or more for holes, were 0.5 eV too low on average. About a fifth of the library was added after this comparison: most of its magnets, ordered alloys and semimetals, every crystal of over 24 atoms, and those with Pr, Nd or a noble gas. Eleven electron barriers with those metals, seven of them Cr's, were then 0.77 eV off, or 0.43 without Cr on BN, which was 2.2 eV too low. Three more were stopped unfinished.", "properties": {"electron barrier": {"bar": "missed, with an error in a change of substrate of 0.63 eV, against a bar of 0.40 and 1.31 for predicting no change", "least_change_taken_as_resolved": "0.65 eV"}, "hole barrier": {"bar": "missed, with an error in a change of substrate of 0.80 eV, against a bar of 0.40 and 1.71 for predicting no change", "least_change_taken_as_resolved": "0.8 eV"}}, "failed": {"a barrier's change between two metals on one substrate": "an error of 0.44 eV, against a bar of 0.40 and 0.38 for predicting no change", "work of separation": "an error in a change of 1.04 J/m², against a bar of 0.45 and 0.54 for predicting no change"}}, "known_limit": "Against measurements of liquid metals on crystals with a gap, this method's works of separation did worse than predicting no change. They are those of ideal, clean faces, and can be many times the measured ones, above all on diamond, SiC and nitrides. Our DFT code often warns that a k-mesh, which is shifted off Γ, lacks the crystal's symmetry. For 107 bulk crystals with that warning, the HSE06 gaps were within 0.1 eV of VASP's. Its effect on the slabs is untested.", "warnings": ["Nothing tests how far the two crystals would react in time, or whether this interface could be grown. Other faces, endings or oxygen contents can give very different values."], "caution": "Some of these results are doubtful; see the notes after them.", "substrate": {"formula": "Ca4Bi2O", "space_group": "I4/mmm", "lattice_lengths_A": [4.722, 4.722, 16.466], "face": "(001)", "cells_in_the_ending": 1, "outer_planes_before_relaxing": "Ca, Bi at 0.4 Å, Ca₂O at 2.7 Å", "on_the_relaxed_bare_face": "each element's outermost atom lies at a depth of 0.0 Å for Ca, 0.2 Å for Bi and 2.5 Å for O", "hse06_gap_eV": 0.92, "r2scan_rvv10_gap_without_spin_orbit_coupling_eV": 1.15, "spin_orbit_coupling_included": true, "bare_ionisation_energy_eV": 3.52, "bare_electron_affinity_eV": 2.6}, "film": {"formula": "PdSb2", "space_group": "Pa-3", "lattice_lengths_A": [6.495, 6.495, 6.495], "face": "(100)", "cells_in_the_ending": 1, "outer_planes_before_relaxing": "Sb₂, Pd₂ at 0.8 Å, Sb₂ at 1.6 Å", "on_the_relaxed_bare_face": "each element's outermost atom lies at a depth of 0.0 Å for Sb and 0.8 Å for Pd", "note": "The lattice lengths are the unstrained crystal's, and the bare levels the strained film's.", "bare_work_function_eV": 4.6}, "fit": "1 cell of PdSb₂(100) on 2 of Ca₄Bi₂O(001), with [001] along [1-10], in 44.6 Å² and 66 atoms; the film is strained by +2.8% and +2.8% in the plane and −2.4% along its normal", "values": {"electron_barrier_eV": 1.15, "hole_barrier_eV": -0.23, "work_of_separation_J_per_m2": 0.9, "shortest_distance_across_A": 2.96, "interface_dipole_eV": 0.85}, "standard_errors": {"electron_barrier_eV": 0.23, "hole_barrier_eV": 0.23, "interface_dipole_eV": 0.23}, "definitions": {"electron_barrier_eV": "The substrate's conduction edge less the Fermi level.", "hole_barrier_eV": "The Fermi level less the substrate's valence edge.", "work_of_separation_J_per_m2": "The energy to part the interface into two relaxed slabs, with the film still strained.", "shortest_distance_across_A": "The shortest distance between an atom of the substrate and one of the film.", "interface_dipole_eV": "How far joining raises the film's levels against the substrate's, from where a common vacuum level puts them.", "standard_errors": "Rough allowances for tied endings, a field in a slab, charge in r²SCAN's bands or a semimetal's gap on the k-mesh. They aren't statistical, and leave out the method's own error."}, "search": ["the learned potential PET-MAD, with D3's dispersion, relaxed 32 placings, and has a work of separation of 1.00 J/m² for this one", "Ca₄Bi₂O ends, before relaxing and in one cell of its face, in Ca, Bi at 0.4 Å, Ca₂O at 2.7 Å", "PdSb₂ ends, before relaxing and in one cell of its face, in Sb₂, Pd₂ at 0.8 Å, Sb₂ at 1.6 Å"], "other_endings": [], "bonding": "shortest distance across 2.96 Å (Pd–Ca, the film's atom first); contacts within 1.17 times their covalent radii and 0.7 Å of both atoms' shortest: Pd–Ca 4.5 per nm² at 2.96 Å, Sb–Bi 4.5 per nm² at 3.21–3.22 Å, Sb–Ca 9.0 per nm² at 3.45–3.52 Å", "structure": {"cell_A": [[4.722, 4.722, 0.0], [-4.722, 4.722, 0.0], [0.0, 0.0, 48.0]], "symbols": "Ca Bi Ca Ca O Bi Ca Ca Bi Ca Ca O Bi Ca Ca Bi Ca Ca O Bi Ca Ca Bi Ca Ca O Bi Ca Ca Bi Ca Ca O Bi Ca Ca Bi Ca Ca O Bi Ca Sb Sb Pd Pd Sb Sb Sb Sb Pd Pd Sb Sb Sb Sb Pd Pd Sb Sb Sb Sb Pd Pd Sb Sb", "substrate_atoms": 42, "positions_from_the_learned_potential_A": [[4.72, 4.72, 6.67], [2.36, 2.36, 6.82], [-2.36, 4.72, 9.2], [-0.0, 2.36, 9.2], [-0.0, 9.44, 9.13], [2.36, 2.36, 11.52], [0.0, 0.0, 11.89], [2.36, 2.36, 14.75], [0.0, 0.0, 15.12], [0.0, 2.36, 17.43], [-2.36, 4.72, 17.43], [2.36, 2.36, 17.43], [0.0, 0.0, 19.75], [2.36, 2.36, 20.12], [0.0, 0.0, 22.98], [2.36, 2.36, 23.35], [-2.35, 4.72, 25.62], [-0.01, 2.36, 25.61], [-0.0, 0.01, 25.54], [-2.37, 7.06, 27.92], [4.69, 4.74, 28.49], [-0.0, 4.72, 6.67], [2.36, 7.08, 6.82], [2.36, 4.72, 9.2], [-0.0, 7.08, 9.2], [-0.0, 4.72, 9.13], [-2.36, 2.36, 11.52], [0.0, 4.72, 11.89], [-2.36, 2.36, 14.75], [0.0, 4.72, 15.12], [0.0, 7.08, 17.43], [2.36, 4.72, 17.43], [-2.36, 2.36, 17.43], [0.0, 4.72, 19.75], [-2.36, 2.36, 20.12], [0.0, 4.72, 22.98], [-2.36, 2.36, 23.35], [2.36, 4.71, 25.61], [-0.0, 7.09, 25.62], [0.01, 4.71, 25.53], [2.34, 7.08, 27.91], [0.03, 4.68, 28.49], [1.71, 5.03, 41.33], [0.33, 1.68, 41.32], [2.64, 2.67, 40.46], [-2.03, 2.62, 40.47], [-0.96, 5.02, 40.16], [0.32, 8.47, 40.16], [2.2, 5.54, 38.4], [0.84, 2.18, 38.39], [-0.15, 9.22, 37.62], [-0.21, 4.55, 37.62], [-2.56, 3.36, 36.9], [-1.34, 6.87, 36.9], [0.96, 4.47, 35.2], [-0.23, 0.94, 35.2], [2.09, 2.13, 34.51], [2.15, 6.79, 34.51], [-1.55, 4.48, 33.81], [-0.22, 7.88, 33.81], [2.32, 5.76, 31.97], [1.05, 2.31, 31.97], [-0.03, 9.39, 31.42], [-0.04, 4.68, 31.43], [-2.38, 3.63, 30.76], [-1.08, 7.06, 30.76]], "relaxed_positions_A": [[4.72, 4.72, 6.67], [2.36, 2.36, 6.82], [-2.36, 4.72, 9.2], [-0.0, 2.36, 9.2], [-0.0, 9.44, 9.13], [2.36, 2.36, 11.52], [0.0, 0.0, 11.89], [2.36, 2.36, 14.75], [0.0, 0.0, 15.12], [0.0, 2.36, 17.43], [-2.36, 4.72, 17.43], [2.36, 2.36, 17.43], [0.0, 0.0, 19.75], [2.36, 2.36, 20.12], [0.0, 0.0, 22.98], [2.36, 2.36, 23.35], [-2.36, 4.72, 25.62], [-0.01, 2.36, 25.61], [-0.0, 0.01, 25.51], [-2.37, 7.06, 27.93], [4.7, 4.76, 28.51], [-0.0, 4.72, 6.67], [2.36, 7.08, 6.82], [2.36, 4.72, 9.2], [-0.0, 7.08, 9.2], [-0.0, 4.72, 9.13], [-2.36, 2.36, 11.52], [0.0, 4.72, 11.89], [-2.36, 2.36, 14.75], [0.0, 4.72, 15.12], [0.0, 7.08, 17.43], [2.36, 4.72, 17.43], [-2.36, 2.36, 17.43], [0.0, 4.72, 19.75], [-2.36, 2.36, 20.12], [0.0, 4.72, 22.98], [-2.36, 2.36, 23.35], [2.36, 4.71, 25.61], [-0.0, 7.08, 25.62], [0.01, 4.72, 25.51], [2.34, 7.08, 27.93], [0.04, 4.69, 28.51], [1.68, 5.01, 41.37], [0.31, 1.67, 41.36], [2.62, 2.65, 40.51], [-2.05, 2.6, 40.51], [-0.98, 5.0, 40.2], [0.29, 8.45, 40.2], [2.18, 5.52, 38.44], [0.82, 2.16, 38.44], [-0.17, 9.2, 37.66], [-0.23, 4.53, 37.66], [-2.58, 3.34, 36.95], [-1.36, 6.85, 36.95], [0.9, 4.44, 35.22], [-0.27, 0.89, 35.22], [2.04, 2.11, 34.56], [2.12, 6.75, 34.56], [-1.63, 4.44, 33.85], [-0.27, 7.79, 33.85], [2.38, 5.83, 32.01], [1.12, 2.36, 32.01], [0.02, 9.47, 31.47], [0.04, 4.73, 31.47], [-2.31, 3.72, 30.84], [-0.99, 7.12, 30.84]], "largest_force_eV_per_A": 0.026}, "notes_on_the_results": {"warnings": ["A negative barrier's size isn't reliable, since the edges were corrected after the charge had settled, and the k-mesh misses the band's extremum. It means that there is little or no barrier, and that the other is about the gap."]}, "run_times": ["structure search with the learned potential PET-MAD and D3 (66 atoms): 145 s on 16 vCPUs (Intel Xeon).", "r²SCAN+rVV10 potentials and edges of a bulk crystal in our DFT code (7 atoms): 9 s on 16 vCPUs (Intel Xeon).", "HSE06 band edges of a bulk crystal in our DFT code (7 atoms): 7 s on 16 vCPUs (AMD EPYC).", "r²SCAN+rVV10 relaxation of a slab in our DFT code, 3 runs (24 to 66 atoms): 111 to 549 s each on 16 vCPUs (Intel Xeon).", "r²SCAN+rVV10 single point of a slab in our DFT code, 3 runs (24 to 66 atoms): 50 to 981 s each on 16 vCPUs (Intel Xeon)."]}